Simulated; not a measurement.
{"series": "Adsorption of H2O on the hydroxylated (100) faces of Si and Ge", "what_changes": "the share of Ge", "about": "These values are gathered from the members' own records, and the series may have further members that aren't given here. A pair of members is compared in the methods that have both. The methods disagree on it if two put it in opposite orders, each by more than any stated margin, and it's otherwise too close to tell if one is within that margin. Signs are counted likewise. A percentage is null where the mean size is within the margin. Agreement between methods doesn't show that they're right.", "quantities": [{"quantity": "adsorption energy, in eV", "methods_and_checks": ["Plane-wave PAW DFT, with one adsorbate in a periodic slab's cell. A learned potential proposed the poses, r²SCAN+rVV10 relaxed the best, and the other functionals took its lowest structure, which they relaxed again on metals and left as it was elsewhere, so another form may be lower in them. Each value is for the lowest structure found in which the adsorbate stays whole, counted from the clean slab and the free adsorbate, and is negative for binding. A member that reacted in every start, or in effect in its lowest structure, is missing. Reactions weren't searched for and no barrier was calculated, so a member with no remark on a lower product may be only metastable too. Members can also differ in their cell, as each one's coverage shows, and unlike surfaces in their slab's thickness and in how fully they're ended."], "members": [{"member": "Si(100)-(2×1), with one OH and one H on each dimer, and every OH on the same side of the row", "note": "0.8 per nm²; hydrogen-bonded; counted from a metastable form of the clean slab; its class is unchecked against measurements", "r²SCAN+rVV10": -0.7, "rev-vdW-DF2": -0.66, "RPBE-D3": -0.58, "HSE06-D3": -0.66, "ωB97M-V": -0.63}, {"member": "Si₀.₅Ge₀.₅(100), with OH on each dimer's Si and H on its Ge, on alternate sides of the row", "note": "0.8 per nm²; hydrogen-bonded; its class is unchecked against measurements", "r²SCAN+rVV10": -0.68, "rev-vdW-DF2": -0.64, "RPBE-D3": -0.55, "HSE06-D3": -0.65, "ωB97M-V": -0.63}, {"member": "Ge(100)-(2×1), with one OH and one H on each dimer, and every OH on the same side of the row", "note": "0.8 per nm²; hydrogen-bonded; its class is unchecked against measurements", "r²SCAN+rVV10": -0.71, "rev-vdW-DF2": -0.66, "RPBE-D3": -0.58, "HSE06-D3": -0.66, "ωB97M-V": -0.67}], "agreement": {"margin": 0.05, "all methods": {"on_each_member's_sign": {"agree": 3, "disagree": 0}, "on_each_pair's_order": {"agree": 0, "disagree": 0, "too_close_to_tell": 3}}, "rev-vdW-DF2 against r²SCAN+rVV10": {"on_each_member's_sign": {"agree": 3, "disagree": 0}, "on_each_pair's_order": {"agree": 0, "disagree": 0, "too_close_to_tell": 3}, "mean_difference": 0.0433, "mean_absolute_difference_as_percent_of_the_mean_size": 6.2, "mean_absolute_difference_in_changes_between_members_as_percent_of_their_mean_size": null}, "RPBE-D3 against r²SCAN+rVV10": {"on_each_member's_sign": {"agree": 3, "disagree": 0}, "on_each_pair's_order": {"agree": 0, "disagree": 0, "too_close_to_tell": 3}, "mean_difference": 0.127, "mean_absolute_difference_as_percent_of_the_mean_size": 18.2, "mean_absolute_difference_in_changes_between_members_as_percent_of_their_mean_size": null}, "HSE06-D3 against r²SCAN+rVV10": {"on_each_member's_sign": {"agree": 3, "disagree": 0}, "on_each_pair's_order": {"agree": 0, "disagree": 0, "too_close_to_tell": 3}, "mean_difference": 0.04, "mean_absolute_difference_as_percent_of_the_mean_size": 5.7, "mean_absolute_difference_in_changes_between_members_as_percent_of_their_mean_size": null}, "ωB97M-V against r²SCAN+rVV10": {"on_each_member's_sign": {"agree": 3, "disagree": 0}, "on_each_pair's_order": {"agree": 0, "disagree": 0, "too_close_to_tell": 3}, "mean_difference": 0.0533, "mean_absolute_difference_as_percent_of_the_mean_size": 7.7, "mean_absolute_difference_in_changes_between_members_as_percent_of_their_mean_size": null}}}]}